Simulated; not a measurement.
{"series": "Adsorption of the compounds MMe3 on Si(110), with one H on each top Si atom", "what_changes": "the central atom M", "about": "These values are gathered from the members' own records, and the series may have further members that aren't given here. A pair of members is compared in the methods that have both. The methods disagree on it if two put it in opposite orders, each by more than any stated margin, and it's otherwise too close to tell if one is within that margin. Signs are counted likewise. A percentage is null where the mean size is within the margin. Agreement between methods doesn't show that they're right.", "quantities": [{"quantity": "adsorption energy, in eV", "methods_and_checks": ["Plane-wave PAW DFT, with one adsorbate in a periodic slab's cell. A learned potential proposed the poses, r²SCAN+rVV10 relaxed the best, and the other functionals took its lowest structure, which they relaxed again on metals and left as it was elsewhere, so another form may be lower in them. Each value is for the lowest structure found in which the adsorbate stays whole, counted from the clean slab and the free adsorbate, and is negative for binding. A member that reacted in every start, or in effect in its lowest structure, is missing. Reactions weren't searched for and no barrier was calculated, so a member with no remark on a lower product may be only metastable too. Members can also differ in their cell, as each one's coverage shows, and unlike surfaces in their slab's thickness and in how fully they're ended."], "members": [{"member": "AlMe3", "note": "0.8 per nm²; Al partly bonded to the surface's H at 2.15 Å; counted from the monomer, though its vapour can be largely dimers; its class is unchecked against measurements", "r²SCAN+rVV10": -0.45, "rev-vdW-DF2": -0.44, "RPBE-D3": -0.41, "HSE06-D3": -0.55, "ωB97M-V": -0.5}, {"member": "GaMe3", "note": "0.8 per nm²; no bond to the surface; its class is unchecked against measurements", "r²SCAN+rVV10": -0.41, "rev-vdW-DF2": -0.4, "RPBE-D3": -0.38, "HSE06-D3": -0.51, "ωB97M-V": -0.46}, {"member": "InMe3", "note": "0.8 per nm²; In partly bonded to the surface's H at 2.39 Å; its class is unchecked against measurements", "r²SCAN+rVV10": -0.46, "rev-vdW-DF2": -0.44, "RPBE-D3": -0.42, "HSE06-D3": -0.57, "ωB97M-V": -0.51}], "agreement": {"margin": 0.05, "all methods": {"on_each_member's_sign": {"agree": 3, "disagree": 0}, "on_each_pair's_order": {"agree": 0, "disagree": 0, "too_close_to_tell": 3}}, "rev-vdW-DF2 against r²SCAN+rVV10": {"on_each_member's_sign": {"agree": 3, "disagree": 0}, "on_each_pair's_order": {"agree": 0, "disagree": 0, "too_close_to_tell": 3}, "mean_difference": 0.0133, "mean_absolute_difference_as_percent_of_the_mean_size": 3.0, "mean_absolute_difference_in_changes_between_members_as_percent_of_their_mean_size": null}, "RPBE-D3 against r²SCAN+rVV10": {"on_each_member's_sign": {"agree": 3, "disagree": 0}, "on_each_pair's_order": {"agree": 0, "disagree": 0, "too_close_to_tell": 3}, "mean_difference": 0.0367, "mean_absolute_difference_as_percent_of_the_mean_size": 8.3, "mean_absolute_difference_in_changes_between_members_as_percent_of_their_mean_size": null}, "HSE06-D3 against r²SCAN+rVV10": {"on_each_member's_sign": {"agree": 3, "disagree": 0}, "on_each_pair's_order": {"agree": 0, "disagree": 0, "too_close_to_tell": 3}, "mean_difference": -0.103, "mean_absolute_difference_as_percent_of_the_mean_size": 23.5, "mean_absolute_difference_in_changes_between_members_as_percent_of_their_mean_size": null}, "ωB97M-V against r²SCAN+rVV10": {"on_each_member's_sign": {"agree": 3, "disagree": 0}, "on_each_pair's_order": {"agree": 0, "disagree": 0, "too_close_to_tell": 3}, "mean_difference": -0.05, "mean_absolute_difference_as_percent_of_the_mean_size": 11.4, "mean_absolute_difference_in_changes_between_members_as_percent_of_their_mean_size": null}}}]}